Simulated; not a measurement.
{"series": "Cl at the grain boundaries of Ru (hcp)", "what_changes": "the boundary", "about": "These values are gathered from the members' own records, and the series may have further members that aren't given here. A pair of members is compared in the methods that have both. The methods disagree on it if two put it in opposite orders, each by more than any stated margin, and it's otherwise too close to tell if one is within that margin. Signs are counted likewise. A percentage is null where the mean size is within the margin. Agreement between methods doesn't show that they're right.", "quantities": [{"quantity": "segregation energy, in eV: the guest's lowest form at the boundary less its lowest in the bulk, so negative where it's bound", "methods_and_checks": ["r²SCAN relaxations, from a learned potential's search, with the other methods as single points on those structures, scaled to their own lattices. They're at 0 K, with one guest in a small periodic cell. In our tests on 14 cases in metals, twice the area moved the lowest segregation energy by 0.04 eV on average (6% of the mean size, and at most 0.20 eV), and the change in the work of separation by 0.05 eV on average (5% of the mean size, and at most 0.39 eV). Harder searches on other potentials found a form over 0.05 eV lower, in the bulk or at the boundary, in none of 40 random cases, and on the faces in 1 of 40. This sort missed its lab check, of segregation energies in metals. Differences between guests' enthalpies in one metal were off by 0.43 eV, or 139% of their measured size. The median of three of our higher-energy boundaries stood for a polycrystal. Ours is the lowest site's energy at 0 K, while a measurement is made hot, and averages over many sites."], "members": [{"member": "Σ13 (31-40)[0001] symmetric tilt boundary", "r²SCAN": -2.02, "PBEsol": -1.86, "RPBE": -1.82}, {"member": "(10-11)[1-210] symmetric tilt boundary", "r²SCAN": -0.69, "PBEsol": -0.71, "RPBE": -0.61}, {"member": "(11-22)[1-100] symmetric tilt boundary", "r²SCAN": -0.9, "PBEsol": -0.88, "RPBE": -0.81}, {"member": "(10-13)[1-210] symmetric tilt boundary", "r²SCAN": -1.41, "PBEsol": -1.33, "RPBE": -1.25}, {"member": "(10-12)[1-210] symmetric tilt boundary", "r²SCAN": -1.04, "PBEsol": -1.09, "RPBE": -0.91}, {"member": "(11-21)[1-100] symmetric tilt boundary", "r²SCAN": -1.13, "PBEsol": -1.13, "RPBE": -1.0}, {"member": "(20-21)[1-210] symmetric tilt boundary", "r²SCAN": -1.48, "PBEsol": -1.44, "RPBE": -1.34}, {"member": "Σ7 (0001) twist boundary", "r²SCAN": -1.3, "PBEsol": -1.25, "RPBE": -1.17}, {"member": "Σ7 (21-30)[0001] symmetric tilt boundary", "r²SCAN": -2.16, "PBEsol": -2.1, "RPBE": -1.91}, {"member": "(11-23)[1-100] symmetric tilt boundary", "r²SCAN": -2.21, "PBEsol": -2.11, "RPBE": -2.0}, {"member": "(21-31) twin boundary", "r²SCAN": -2.43, "PBEsol": -2.29, "RPBE": -2.21}, {"member": "(11-24)[1-100] symmetric tilt boundary", "r²SCAN": -1.89, "PBEsol": -1.93, "RPBE": -1.71}], "agreement": {"margin": 0.05, "all methods": {"on_each_member's_sign": {"agree": 12, "disagree": 0}, "on_each_pair's_order": {"agree": 63, "disagree": 1, "too_close_to_tell": 2}}, "PBEsol against r²SCAN": {"on_each_member's_sign": {"agree": 12, "disagree": 0}, "on_each_pair's_order": {"agree": 63, "disagree": 1, "too_close_to_tell": 2}, "mean_difference": 0.045, "mean_absolute_difference_as_percent_of_the_mean_size": 4.1, "mean_absolute_difference_in_changes_between_members_as_percent_of_their_mean_size": 11.8}, "RPBE against r²SCAN": {"on_each_member's_sign": {"agree": 12, "disagree": 0}, "on_each_pair's_order": {"agree": 65, "disagree": 0, "too_close_to_tell": 1}, "mean_difference": 0.16, "mean_absolute_difference_as_percent_of_the_mean_size": 10.3, "mean_absolute_difference_in_changes_between_members_as_percent_of_their_mean_size": 9.1}}}, {"quantity": "change in the ideal work of separation, in eV for each guest, when the boundary is parted into two free faces, with the guest in its lowest form on or just under either face", "methods_and_checks": ["r²SCAN relaxations, from a learned potential's search, with the other methods as single points on those structures, scaled to their own lattices. They're at 0 K, with one guest in a small periodic cell. In our tests on 14 cases in metals, twice the area moved the lowest segregation energy by 0.04 eV on average (6% of the mean size, and at most 0.20 eV), and the change in the work of separation by 0.05 eV on average (5% of the mean size, and at most 0.39 eV). Harder searches on other potentials found a form over 0.05 eV lower, in the bulk or at the boundary, in none of 40 random cases, and on the faces in 1 of 40. This sort passed its lab check, of the sign of a guest's effect on cohesion in metals. Most of those measurements are loose, and the size of the change is unchecked."], "members": [{"member": "Σ13 (31-40)[0001] symmetric tilt boundary", "note": "In r²SCAN and RPBE, on the faces, the cell without the guest is magnetic, which may be an artefact.", "r²SCAN": -4.67, "PBEsol": -4.5, "RPBE": -4.54}, {"member": "(10-11)[1-210] symmetric tilt boundary", "r²SCAN": -5.86, "PBEsol": -5.6, "RPBE": -5.6}, {"member": "(11-22)[1-100] symmetric tilt boundary", "note": "In r²SCAN, on the faces, the cell without the guest is magnetic, which may be an artefact.", "r²SCAN": -5.75, "PBEsol": -5.48, "RPBE": -5.57}, {"member": "(10-13)[1-210] symmetric tilt boundary", "note": "In r²SCAN, on the faces, the cell without the guest is magnetic, which may be an artefact.", "r²SCAN": -5.16, "PBEsol": -4.93, "RPBE": -5.06}, {"member": "(10-12)[1-210] symmetric tilt boundary", "r²SCAN": -5.5, "PBEsol": -5.2, "RPBE": -5.3}, {"member": "(11-21)[1-100] symmetric tilt boundary", "note": "In r²SCAN, on the faces, the cell without the guest is magnetic, which may be an artefact.", "r²SCAN": -5.55, "PBEsol": -5.26, "RPBE": -5.42}, {"member": "(20-21)[1-210] symmetric tilt boundary", "note": "In r²SCAN, on the faces, the cell without the guest is magnetic, which may be an artefact.", "r²SCAN": -5.07, "PBEsol": -4.87, "RPBE": -4.88}, {"member": "Σ7 (0001) twist boundary", "r²SCAN": -5.07, "PBEsol": -4.88, "RPBE": -4.89}, {"member": "Σ7 (21-30)[0001] symmetric tilt boundary", "note": "In r²SCAN, PBEsol and RPBE, on the faces, the cell without the guest is magnetic, which may be an artefact.", "r²SCAN": -4.55, "PBEsol": -4.29, "RPBE": -4.49}, {"member": "(11-23)[1-100] symmetric tilt boundary", "note": "In r²SCAN, on the faces, the cell without the guest is magnetic, which may be an artefact.", "r²SCAN": -4.47, "PBEsol": -4.25, "RPBE": -4.43}, {"member": "(21-31) twin boundary", "note": "In r²SCAN, on the faces, the cell without the guest is magnetic, which may be an artefact.", "r²SCAN": -4.23, "PBEsol": -4.15, "RPBE": -4.14}, {"member": "(11-24)[1-100] symmetric tilt boundary", "note": "In r²SCAN, on the faces, the cell without the guest is magnetic, which may be an artefact.", "r²SCAN": -4.82, "PBEsol": -4.55, "RPBE": -4.81}], "agreement": {"margin": 0.05, "all methods": {"on_each_member's_sign": {"agree": 12, "disagree": 0}, "on_each_pair's_order": {"agree": 59, "disagree": 0, "too_close_to_tell": 7}}, "PBEsol against r²SCAN": {"on_each_member's_sign": {"agree": 12, "disagree": 0}, "on_each_pair's_order": {"agree": 61, "disagree": 0, "too_close_to_tell": 5}, "mean_difference": 0.228, "mean_absolute_difference_as_percent_of_the_mean_size": 4.5, "mean_absolute_difference_in_changes_between_members_as_percent_of_their_mean_size": 11.0}, "RPBE against r²SCAN": {"on_each_member's_sign": {"agree": 12, "disagree": 0}, "on_each_pair's_order": {"agree": 62, "disagree": 0, "too_close_to_tell": 4}, "mean_difference": 0.131, "mean_absolute_difference_as_percent_of_the_mean_size": 2.6, "mean_absolute_difference_in_changes_between_members_as_percent_of_their_mean_size": 13.9}}}]}